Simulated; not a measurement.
{"material": "amorphous Al₃₄Sr₂₇Si₂₀Mg₁₉ oxide", "family": "silicate, aluminate and oxynitride glasses", "design": {"Al": 34, "Mg": 19, "Sr": 27, "La": 0, "Y": 0, "Sc": 0, "Ta": 0, "Ti": 0, "nitrogen": 0}, "nominal_atomic_percent": {"Al": 14.35, "Sr": 11.39, "Si": 8.44, "Mg": 8.02, "O": 57.81}, "method": "One small cell of this glass, which a learned potential quenched from the melt. r²SCAN in the DFT code relaxed the atoms without spin, in a cell whose volume the potential had set, and HSE06 was run on the result. A gap lies between a cell's highest filled and lowest empty levels at Γ, so tail and defect states count. The formation energy is from the elements' crystals and O₂ and N₂ molecules, with no correction. The quench is many orders of magnitude faster than any real melt's, and the glass has no hydrogen or pores, so a deposited film may be denser or lighter. This composition may crystallise or unmix when it is really melted.", "check_against_measurements": "None of these values has been checked against measurements.", "atoms_in_the_cell": {"Al": 12, "Mg": 6, "O": 48, "Si": 7, "Sr": 10}, "shows_crystalline_order": false, "formation_energy_ev_per_atom": -3.11, "r2scan_gap_ev": 3.912, "hse06_gap_ev": 4.968, "relaxation": {"converged": true, "steps": 21, "energy_change_ev": -0.125, "largest_force_left_ev_per_angstrom": 0.013}, "structure_from_the_learned_potential": {"cubic_cell_side_angstrom": 10.506, "positions_angstrom": {"Al": [[0.802, 0.144, 5.317], [3.224, 6.1, 2.482], [7.213, 1.908, 0.174], [6.799, 8.964, 2.335], [4.765, 0.925, 9.166], [9.961, 2.828, 1.213], [8.486, 5.186, 5.234], [4.718, 0.824, 1.877], [7.717, 9.335, 4.715], [6.617, 6.195, 3.052], [4.491, 8.303, 3.62], [9.399, 7.352, 3.525]], "Mg": [[1.14, 5.351, 4.831], [1.254, 4.678, 0.199], [7.076, 9.961, 8.217], [1.899, 1.023, 0.306], [2.961, 3.09, 4.184], [8.261, 1.431, 6.144]], "O": [[1.218, 7.429, 8.884], [6.398, 2.318, 6.355], [3.538, 6.651, 8.051], [7.844, 6.265, 10.217], [7.883, 7.335, 2.56], [1.534, 9.834, 1.338], [8.398, 5.76, 6.835], [5.708, 4.557, 7.577], [1.287, 6.157, 6.581], [9.505, 4.465, 0.583], [1.071, 0.617, 9.055], [3.966, 3.264, 5.864], [9.628, 2.901, 2.913], [1.24, 9.589, 4.043], [9.938, 1.167, 4.877], [7.884, 10.119, 3.11], [7.067, 4.869, 1.944], [6.979, 8.02, 8.489], [7.138, 3.672, 10.235], [7.337, 10.212, 6.185], [4.153, 1.746, 3.278], [8.771, 3.377, 5.292], [2.782, 7.891, 2.685], [4.534, 10.04, 8.158], [5.32, 7.003, 10.379], [9.101, 9.881, 8.855], [3.892, 0.833, 0.245], [9.802, 5.772, 4.204], [3.959, 8.56, 5.24], [6.281, 8.392, 4.154], [4.347, 2.438, 8.282], [1.131, 2.77, 0.757], [0.105, 7.923, 2.39], [8.904, 1.635, 0.511], [2.632, 4.994, 3.642], [1.827, 4.733, 8.821], [6.534, 1.038, 9.325], [9.572, 1.727, 7.629], [2.783, 5.741, 0.848], [6.878, 5.353, 4.55], [2.289, 0.812, 5.901], [6.226, 1.649, 1.559], [7.139, 8.792, 0.558], [5.007, 9.578, 2.341], [0.968, 3.334, 4.929], [4.898, 6.628, 2.906], [0.216, 9.919, 6.844], [9.056, 8.262, 4.98]], "Si": [[6.776, 7.551, 10.032], [1.957, 6.198, 8.07], [10.234, 0.32, 8.171], [10.051, 2.736, 4.439], [5.135, 3.18, 6.976], [1.422, 8.86, 2.644], [7.91, 4.879, 0.562]], "Sr": [[6.616, 2.958, 3.56], [1.842, 2.656, 7.378], [2.598, 8.967, 7.127], [5.728, 6.827, 6.591], [8.098, 3.811, 8.016], [4.665, 0.427, 5.547], [9.566, 7.706, 7.45], [3.224, 8.176, 10.414], [4.485, 4.873, 9.679], [9.438, 9.75, 0.805]]}}, "structure_relaxed_by_dft": {"cubic_cell_side_angstrom": 10.506, "positions_angstrom": {"Al": [[0.819, 0.165, 5.321], [3.176, 6.054, 2.531], [7.193, 1.938, 0.296], [6.811, 8.957, 2.256], [4.795, 0.958, 9.156], [10.039, 2.83, 1.144], [8.534, 5.11, 5.206], [4.678, 0.839, 1.888], [7.724, 9.282, 4.653], [6.628, 6.351, 3.175], [4.486, 8.29, 3.598], [9.409, 7.313, 3.479]], "Mg": [[1.118, 5.355, 4.896], [1.231, 4.754, 0.139], [7.02, 9.954, 8.202], [1.892, 1.006, 0.253], [2.807, 2.971, 4.304], [8.261, 1.418, 6.05]], "O": [[1.215, 7.448, 8.919], [6.459, 2.322, 6.462], [3.545, 6.725, 8.085], [7.826, 6.262, 10.254], [7.937, 7.346, 2.464], [1.545, 9.873, 1.377], [8.725, 5.492, 6.856], [5.713, 4.582, 7.606], [1.364, 6.346, 6.547], [9.477, 4.49, 0.693], [1.035, 0.529, 9.035], [4.152, 3.271, 5.734], [10.265, 2.794, 2.841], [1.3, 9.577, 4.093], [9.941, 1.144, 4.863], [7.908, 10.057, 3.059], [7.04, 4.942, 2.065], [6.968, 7.97, 8.448], [7.105, 3.703, 10.353], [7.294, 10.194, 6.09], [4.012, 1.719, 3.267], [8.666, 3.295, 4.975], [2.777, 7.889, 2.71], [4.645, 10.103, 8.088], [5.309, 6.998, 10.377], [9.056, 9.851, 8.816], [3.895, 0.856, 0.221], [9.816, 5.732, 4.142], [4.034, 8.602, 5.243], [6.317, 8.235, 4.032], [4.322, 2.455, 8.25], [1.117, 2.801, 0.41], [0.126, 7.957, 2.396], [8.896, 1.648, 0.575], [2.594, 4.926, 3.685], [1.83, 4.795, 8.762], [6.55, 1.08, 9.404], [9.565, 1.684, 7.595], [2.753, 5.739, 0.876], [6.894, 5.481, 4.674], [2.276, 0.943, 5.866], [6.178, 1.72, 1.675], [7.111, 8.825, 0.478], [5.02, 9.585, 2.335], [0.885, 3.371, 5.171], [4.852, 6.57, 2.932], [0.229, 9.888, 6.818], [9.017, 8.175, 4.958]], "Si": [[6.764, 7.534, 10.005], [1.967, 6.272, 8.054], [10.201, 0.263, 8.136], [10.111, 2.704, 4.408], [5.167, 3.199, 6.985], [1.434, 8.886, 2.673], [7.877, 4.915, 0.676]], "Sr": [[6.157, 3.195, 3.689], [1.724, 2.629, 7.533], [2.605, 8.99, 7.105], [5.597, 6.845, 6.581], [8.077, 3.707, 8.119], [4.67, 0.453, 5.572], [9.569, 7.643, 7.401], [3.197, 8.129, 10.459], [4.461, 4.86, 9.702], [9.441, 9.737, 0.792]]}}, "run_times": ["a learned potential's quench at 7 K/ps in LAMMPS, 4 melts to a run, 4 runs (403 atoms): 3,162 to 3,589 s each on 4 vCPUs (AMD EPYC, Intel Xeon).", "a learned potential's quench of 6 small cells in LAMMPS (81 atoms): 229 s on 4 vCPUs (AMD EPYC).", "r²SCAN relaxation, 6 runs (81 to 83 atoms): 19 to 75 s each on 16 vCPUs (AMD EPYC, Intel Xeon).", "r²SCAN single point, 6 runs (81 to 83 atoms): 5 to 15 s each on 16 vCPUs (AMD EPYC, Intel Xeon).", "HSE06 single point, 6 runs (81 to 83 atoms): 14 to 27 s each on 16 vCPUs (AMD EPYC, Intel Xeon)."]}